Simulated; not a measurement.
{"material": "amorphous Si₅₂Al₃₇Sc₁₁ oxide", "family": "silicate, aluminate and oxynitride glasses", "design": {"Al": 37, "Mg": 0, "Sr": 0, "La": 0, "Y": 0, "Sc": 11, "Ta": 0, "Ti": 0, "nitrogen": 0}, "nominal_atomic_percent": {"Si": 18.84, "Al": 13.41, "Sc": 3.99, "O": 63.77}, "method": "One small cell of this glass, which a learned potential quenched from the melt. r²SCAN in the DFT code relaxed the atoms without spin, in a cell whose volume the potential had set, and HSE06 was run on the result. A gap lies between a cell's highest filled and lowest empty levels at Γ, so tail and defect states count. The formation energy is from the elements' crystals and O₂ and N₂ molecules, with no correction. The quench is many orders of magnitude faster than any real melt's, and the glass has no hydrogen or pores, so a deposited film may be denser or lighter. This composition may crystallise or unmix when it is really melted.", "check_against_measurements": "None of these values has been checked against measurements.", "atoms_in_the_cell": {"Al": 11, "O": 51, "Sc": 3, "Si": 15}, "shows_crystalline_order": false, "formation_energy_ev_per_atom": -3.039, "r2scan_gap_ev": 4.216, "hse06_gap_ev": 5.569, "relaxation": {"converged": true, "steps": 5, "energy_change_ev": -0.079, "largest_force_left_ev_per_angstrom": 0.047}, "structure_from_the_learned_potential": {"cubic_cell_side_angstrom": 10.28, "positions_angstrom": {"Al": [[9.204, 9.818, 10.074], [2.403, 7.288, 1.856], [8.243, 4.972, 6.357], [7.752, 2.635, 4.184], [5.601, 8.841, 7.925], [0.896, 3.11, 8.176], [7.567, 8.02, 2.037], [3.864, 2.037, 1.372], [4.026, 5.899, 4.299], [1.202, 8.846, 8.634], [9.826, 7.047, 0.458]], "O": [[9.571, 5.75, 7.134], [6.876, 1.19, 4.059], [5.738, 4.454, 9.604], [9.392, 2.438, 3.794], [0.499, 7.242, 9.25], [6.905, 5.107, 7.505], [4.13, 1.907, 9.822], [5.279, 9.567, 9.623], [1.05, 4.659, 3.598], [2.692, 0.685, 0.982], [1.921, 8.877, 2.46], [7.0, 3.875, 3.265], [0.79, 7.723, 4.724], [1.988, 3.179, 6.831], [3.122, 3.282, 2.242], [3.275, 6.907, 5.477], [0.884, 4.65, 8.952], [4.58, 0.04, 3.925], [2.648, 9.538, 5.374], [1.482, 1.951, 9.303], [8.879, 5.859, 9.743], [9.478, 2.723, 7.879], [5.761, 5.99, 4.216], [8.077, 0.669, 6.857], [9.739, 9.54, 8.344], [7.844, 6.262, 2.37], [8.009, 0.741, 10.124], [5.422, 1.313, 1.77], [3.404, 7.804, 0.488], [3.403, 4.063, 4.769], [8.676, 8.353, 0.65], [3.241, 6.188, 2.825], [6.153, 7.402, 0.744], [9.036, 8.239, 3.317], [2.631, 9.943, 8.736], [0.672, 6.659, 1.695], [6.578, 9.355, 2.462], [5.136, 7.305, 8.721], [8.933, 8.629, 5.925], [1.696, 2.119, 4.049], [6.725, 2.478, 8.183], [0.374, 0.793, 2.184], [0.671, 9.56, 0.166], [7.326, 8.649, 7.954], [4.609, 3.79, 7.129], [7.866, 3.196, 5.948], [0.045, 0.068, 4.62], [5.013, 9.638, 6.551], [3.902, 1.634, 5.858], [8.35, 5.591, 4.726], [1.577, 8.023, 7.18]], "Sc": [[6.165, 1.121, 10.036], [6.795, 6.122, 9.486], [10.091, 6.165, 3.502]], "Si": [[8.521, 9.431, 7.237], [2.242, 3.596, 3.564], [4.048, 0.057, 5.466], [4.873, 8.032, 10.216], [2.161, 8.014, 5.716], [1.419, 10.049, 1.54], [5.921, 0.376, 3.09], [8.117, 2.206, 7.271], [5.877, 3.939, 8.098], [10.161, 5.816, 8.611], [7.115, 5.429, 3.585], [3.437, 3.125, 6.205], [9.807, 8.829, 4.586], [0.282, 1.389, 3.705], [2.73, 1.024, 9.548]]}}, "structure_relaxed_by_dft": {"cubic_cell_side_angstrom": 10.28, "positions_angstrom": {"Al": [[9.207, 9.821, 10.102], [2.428, 7.286, 1.86], [8.25, 4.97, 6.345], [7.755, 2.64, 4.168], [5.603, 8.811, 7.893], [0.884, 3.114, 8.193], [7.565, 8.034, 2.053], [3.844, 2.048, 1.35], [4.032, 5.915, 4.304], [1.199, 8.835, 8.64], [9.817, 7.034, 0.477]], "O": [[9.558, 5.759, 7.137], [6.899, 1.182, 4.034], [5.739, 4.478, 9.585], [9.401, 2.453, 3.788], [0.508, 7.233, 9.271], [6.9, 5.102, 7.483], [4.104, 1.892, 9.801], [5.302, 9.553, 9.598], [1.047, 4.663, 3.639], [2.683, 0.682, 0.972], [1.968, 8.885, 2.462], [6.984, 3.881, 3.26], [0.794, 7.742, 4.704], [1.985, 3.175, 6.844], [3.096, 3.29, 2.227], [3.263, 6.887, 5.504], [0.897, 4.666, 8.947], [4.576, 0.044, 3.911], [2.671, 9.517, 5.388], [1.461, 1.946, 9.313], [8.878, 5.854, 9.74], [9.461, 2.735, 7.893], [5.771, 6.02, 4.219], [8.057, 0.656, 6.884], [9.729, 9.549, 8.37], [7.847, 6.271, 2.371], [7.994, 0.729, 10.161], [5.415, 1.335, 1.753], [3.419, 7.808, 0.478], [3.406, 4.055, 4.76], [8.674, 8.348, 0.663], [3.275, 6.185, 2.817], [6.154, 7.378, 0.72], [9.02, 8.271, 3.333], [2.619, 9.938, 8.718], [0.674, 6.668, 1.718], [6.555, 9.368, 2.426], [5.133, 7.288, 8.702], [8.953, 8.639, 5.941], [1.699, 2.13, 4.05], [6.718, 2.48, 8.19], [0.372, 0.788, 2.198], [0.671, 9.55, 0.187], [7.333, 8.606, 7.959], [4.601, 3.796, 7.117], [7.87, 3.183, 5.944], [0.044, 0.096, 4.648], [5.049, 9.628, 6.518], [3.903, 1.617, 5.883], [8.365, 5.576, 4.709], [1.53, 8.018, 7.166]], "Sc": [[6.162, 1.09, 10.044], [6.803, 6.13, 9.467], [10.121, 6.174, 3.524]], "Si": [[8.522, 9.424, 7.256], [2.245, 3.602, 3.564], [4.06, 0.054, 5.455], [4.88, 8.016, 10.195], [2.157, 8.01, 5.723], [1.428, 10.043, 1.554], [5.917, 0.389, 3.076], [8.11, 2.206, 7.277], [5.875, 3.942, 8.078], [10.162, 5.818, 8.611], [7.118, 5.436, 3.585], [3.424, 3.121, 6.203], [9.81, 8.854, 4.592], [0.286, 1.402, 3.71], [2.706, 1.015, 9.542]]}}, "run_times": ["a learned potential's quench at 7 K/ps in LAMMPS, 4 melts to a run, 4 runs (400 to 403 atoms): 4,934 to 4,991 s each on 4 vCPUs (AMD EPYC).", "a learned potential's quench of 6 small cells in LAMMPS (80 atoms): 212 s on 4 vCPUs (AMD EPYC).", "r²SCAN relaxation, 6 runs (80 atoms): 25 to 74 s each on 16 vCPUs (AMD EPYC, Intel Xeon).", "r²SCAN single point, 6 runs (80 atoms): 6 to 15 s each on 16 vCPUs (AMD EPYC, Intel Xeon).", "HSE06 single point, 6 runs (80 atoms): 13 to 32 s each on 16 vCPUs (AMD EPYC, Intel Xeon)."]}